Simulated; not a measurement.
{"reaction": "InCp + CH3SH → In(CH3S) + CpH", "what": "Protolysis in the gas: the CH3S of CH3SH takes the place of Cp on In, and that leaves with its H.", "abbreviations": {"CpH": "cyclopentadiene, C5H6", "Cp": "cyclopentadienyl, C5H5"}, "about": "One reaction of two uncharged molecules in the gas. The first is a precursor for atomic layer or chemical vapour deposition, a fragment of one or the product of its earlier exchanges, and the other a co-reactant, etchant, by-product or radical that it may meet. Such reactions run where doses overlap, and are only analogues of those on a surface. The reaction was listed by rule, so the same pair may react faster in another way, and its molecules may never have been made. Each is taken as a monomer, though some, such as BH3 and many of Al's, dimerise. Formulas show which atoms are joined, and no multiple bonds.", "method": {"program": "PySCF 2.15.1, in Gaussian basis sets with density fitting. Elements beyond Kr have scalar-relativistic core potentials, and lighter ones no relativity.", "search": "The learned potential OrbMol-v2 searched each molecule's shapes, conformers and spins. It sought the path from random guesses with the bonds half made, and by drawing the free molecules together, and followed each saddle down on both sides. Isomers of one complex are taken to interconvert freely.", "structures": "The lowest few forms of each molecule and the lowest path's saddles were relaxed in ωB97X-D3(BJ), in def2-TZVP with def2-SVP on C and H. So were that path's intermediates, and the reactants' complex and the deepest one where the potential binds them by over 34 kJ/mol, in one whole spin. That functional also gave the harmonic vibrations (by finite differences), the dipoles, the Mayer bond orders and the Hirshfeld charges, whose free atoms are spherical, spin-restricted Hartree–Fock ones.", "energies": "Single points on those structures in def2-TZVPD, with no counterpoise correction. ωB97M-V is the main method, and each molecule has the spin that is lowest in it. Open shells are unrestricted, and so is a singlet saddle, pair's complex or molecule with a partly filled d shell, where ωB97X-D3(BJ) finds that lower. Those states were tested for stability only in that functional, from which the others start. The d⁰ molecules of Cr, Ru and Os were tested too, unless a doubt says otherwise, but are taken as open shells only where all four functionals prefer that by 8 kJ/mol or more, since exact exchange favours it. Other singlet molecules are restricted and untested. r²SCAN has no exact exchange, and usually puts barriers too low. Spin–orbit coupling is left out, but for the levels of free O, OH and halogen atoms, which are from separate first-order PBE0 runs in our DFT code.", "CCSD(T)": "On restricted Hartree–Fock orbitals with a frozen core, in def2-TZVPP, plus MP2's change on going to def2-QZVPP. It isn't extrapolated to a complete basis. Transition metals' outer s and p shells, and the d shells of Ga to Br and In to I, are correlated in these valence bases with no counterpoise correction, which overbinds their saddles and complexes (by up to 26 kJ/mol, or 39%, in a few tests in MP2).", "thermal_terms": "Ideal gases at 1 bar, of rigid rotors with unscaled harmonic vibrations, each in one conformer. The entropy of modes under about 100 cm⁻¹ is damped by Grimme's formula. All the methods share these terms.", "rates": "Transition-state theory from the free reactants over each saddle, with Eckart's tunnelling. That is in series with their meeting, as hard spheres 5 Å across, and with the products' parting, by detailed balance with such a meeting (or for a single product, with its falling apart at kT/h). They're forward rates, in the limit of high pressure, with any complex in a steady state. An error of 10 kJ/mol changes one eightfold at 300 °C. The shared entropies' error can be tenfold too, and isn't in the spread."}, "known_errors": ["Against measurements on small molecules, ωB97M-V missed three of our five marks. Its reaction enthalpies are off by 7 kJ/mol on average (8%) in 27 cases with no transition metal, which passed, and by 20 (24%) in 14 with one, which missed. Its 16 rates of abstraction are off threefold on average, which passed. Its 12 other rates are off twentyfold, and their changes between like cases by 106%, which missed. The worst are its only two of transition metals: Ti(NMe2)4 with NH3 is ten million times too slow, for no known reason, and Fe(CO)4 with H2, which changes spin, 20,000 times too fast. Its 20 activation energies are off by 7 kJ/mol (42%), which missed. In that order CCSD(T), which lacks that Ti case, is off by 6%, 16%, elevenfold, eightfold and 21%. Four more cases have no calculated rate. Nearly all the rates are of silanes and germanes, and none is of Mo, W, Ru, Rh or Ir, nor of an exchange between centres, a silylation, an addition to an oxo or a transfer of O.", "In 47 random cases with a rate, most of them small, a separate search from other random starts gave one over ten times higher in 1 (2%), by 300,000 times, and over ten times lower in 2.", "DFT refines only the potential's lowest saddle for a stage, unless that fails. "], "molecules": {"InCp": {"spin": "singlet", "reacting_bonds": ["In–C 2.59 Å, order 0.27; summed over that group's 5 donor atoms, 1.35"], "charges_e": ["In +0.23"], "dipole_D": 0.81, "symmetry_number": 5}, "CH3SH": {"spin": "singlet", "reacting_bonds": ["H–S 1.34 Å, order 0.98"], "dipole_D": 1.59, "symmetry_number": 1}, "In(CH3S)": {"spin": "singlet", "reacting_bonds": ["In–S 2.44 Å, order 0.99"], "charges_e": ["In +0.28"], "dipole_D": 2.21, "symmetry_number": 1}, "CpH": {"spin": "singlet", "reacting_bonds": ["H–C 1.11 Å, order 0.92"], "dipole_D": 0.49, "symmetry_number": 2}}, "reaction_enthalpy_at_298_K_kJ_mol": {"ωB97M-V": 50.4, "PW6B95-D3(BJ)": 54.0, "PBE0-D3(BJ)": 46.5, "r²SCAN-D4": 51.8, "CCSD(T)": 55.6, "range": "9.1 kJ/mol, 18% of their mean size", "signs": "agree"}, "of_which_zero_point_kJ_mol": 5.4, "reaction_entropy_at_298_K_J_mol_K": 22.3, "ωB97M-V_reaction_free_energy_at_1_bar_kJ_mol": {"100 °C": 42.2, "200 °C": 40.4, "300 °C": 38.7, "400 °C": 37.0}, "paths": [{"whole_spin": "singlet", "tries": 128, "path": "The lowest found. A lower one may exist.", "stages": [{"imaginary_mode_cm-1": "1039i", "enthalpy_over_the_free_reactants_at_298_K_kJ_mol": {"ωB97M-V": 69.2, "PW6B95-D3(BJ)": 60.2, "PBE0-D3(BJ)": 37.3, "r²SCAN-D4": 36.5, "CCSD(T)": 68.9, "range": "32.7 kJ/mol, 60% of their mean size", "signs": "agree"}, "of_which_zero_point_kJ_mol": -6.8, "entropy_at_298_K_J_mol_K": -142.6, "parting": ["In–C 2.92 Å, order 0.19; summed over that group's 5 donor atoms, 0.54", "H–S 1.58 Å, order 0.54"], "forming": ["In–S 2.62 Å, order 0.61", "H–C 1.48 Å, order 0.37"], "charge_on_the_first_reactants_atoms_e": 0.0, "structure_Å": "In 0.00 0.00 0.00; C 0.03 1.37 -2.59; H -0.89 1.93 -2.37; C 0.17 0.36 -3.53; H -0.63 -0.05 -4.16; C 1.54 -0.08 -3.53; H 2.00 -0.70 -4.30; C 2.25 0.78 -2.62; H 3.32 0.73 -2.41; C 1.34 1.64 -2.02; H 1.57 2.43 -1.30; C -0.59 -2.66 -1.94; H -0.62 -3.76 -1.90; H -0.67 -2.34 -2.99; H -1.45 -2.26 -1.39; S 0.99 -2.07 -1.27; H 1.34 -1.10 -2.46"}], "lowest_complexes_found": [{"what": "the products' complex", "enthalpy_over_the_free_reactants_at_298_K_kJ_mol": {"ωB97M-V": 20.2, "PW6B95-D3(BJ)": 22.3, "PBE0-D3(BJ)": 11.9, "r²SCAN-D4": 19.0, "range": "10.4 kJ/mol, 57% of their mean size", "signs": "agree"}, "entropy_at_298_K_J_mol_K": -122.2, "parting": ["In–C 3.07 Å, order 0.09; summed over that group's 5 donor atoms, 0.20", "H–S 4.34 Å, order 0.00"], "forming": ["In–S 2.47 Å, order 0.92", "H–C 1.11 Å, order 0.91"], "charge_on_the_first_reactants_atoms_e": 0.23}]}], "rates": {"°C": [100, 200, 300, 400], "log10_rate_constant_cm3_per_molecule_and_s": {"ωB97M-V": [-23.4, -21.4, -20.0, -19.0], "PW6B95-D3(BJ)": [-22.2, -20.4, -19.2, -18.3], "PBE0-D3(BJ)": [-19.2, -18.0, -17.2, -16.6], "r²SCAN-D4": [-19.1, -17.9, -17.2, -16.6], "CCSD(T)": [-23.3, -21.3, -20.0, -19.0], "range": [4.3, 3.5, 2.8, 2.4]}, "ωB97M-V_log10_chance_per_collision": [-13.9, -12.0, -10.7, -9.7], "ωB97M-V_limited_at_300_°C_by": "a saddle", "ωB97M-V_tunnelling_factor_at_the_highest_saddle": [2.0, 1.5, 1.3, 1.2]}, "run_times": ["search over shapes, conformers and spins, with the learned potential OrbMol-v2, 4 runs (6 to 11 atoms): 13 to 26 s each on 4 vCPUs (AMD EPYC, Intel Xeon).", "ωB97X-D3(BJ) relaxations and vibrations, and single points in four functionals, in PySCF, 4 runs (6 to 11 atoms): 39 to 326 s each on 4 vCPUs (AMD EPYC, Intel Xeon).", "search for a reaction's path, with the learned potential OrbMol-v2, 2 runs (17 atoms): 580 to 631 s each on 16 vCPUs (AMD EPYC).", "ωB97X-D3(BJ) saddle search and vibrations, and single points in four functionals, in PySCF (17 atoms): 663 s on 8 vCPUs (AMD EPYC).", "ωB97X-D3(BJ) relaxation of a complex, its vibrations, and single points in four functionals, in PySCF (17 atoms): 1,405 s on 8 vCPUs (Intel Xeon).", "CCSD(T) in a triple-zeta basis, and MP2 in that and a quadruple-zeta one, in PySCF (17 atoms): 9,316 s on 32 vCPUs (Intel Xeon).", "CCSD(T) in a triple-zeta basis, and MP2 in that and a quadruple-zeta one, in PySCF (11 atoms): 624 s on 16 vCPUs (Intel Xeon).", "CCSD(T) in a triple-zeta basis, and MP2 in that and a quadruple-zeta one, in PySCF, 2 runs (6 atoms): 28 to 81 s each on 4 vCPUs (AMD EPYC).", "CCSD(T) in a triple-zeta basis, and MP2 in that and a quadruple-zeta one, in PySCF (11 atoms): 295 s on 8 vCPUs (AMD EPYC)."]}